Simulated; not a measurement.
{"series": "Single impacts of F on a free monolayer of h-BN, along the normal, aimed at point 1 of an evenly scattered sequence", "what_changes": "the impact's energy", "about": "These values are gathered from the members' own records, and the series may have further members that aren't given here. A pair of members is compared in the methods that have both. The methods disagree on it if two put it in opposite orders, each by more than any stated margin, and it's otherwise too close to tell if one is within that margin. Signs are counted likewise. A percentage is null where the mean size is within the margin. Agreement between methods doesn't show that they're right.", "quantities": [{"quantity": "the share of its energy that the projectile takes away, in %", "methods_and_checks": ["Each value is from one trajectory of a neutral atom into a slab at rest, by Born–Oppenheimer dynamics in VASP in the functional that is named. It hasn't been checked against measurements. The periodic cells are small, which can change what leaves and the damage. Such cells were tested against much larger ones with Ar, on a learned potential. Where either cell lost an atom off its top, both lost as many in about 70%. The counts of broken bonds differed by 28% of their mean. Bonds are judged by distance."], "members": [{"member": "5 eV", "note": "In r²SCAN: The F stays, and once relaxed lies 1.9 Å above the host's top, bonded to 1 B (1.44 Å). Nothing leaves within 238 fs. Once relaxed, the slab's remaining atoms are within 0.6 Å of their places, and no bond between them is broken or new.", "r²SCAN": 0.0}, {"member": "25 eV", "note": "In r²SCAN: The F stays, and once relaxed lies 2.4 Å above the host's top, bonded to 1 B (1.43 Å). Nothing leaves within 449 fs. Once relaxed, the slab's remaining atoms are within 0.7 Å of their places, and no bond between them is broken or new.", "r²SCAN": 0.0}]}, {"quantity": "the projectile's greatest depth beneath the host's highest atom, in Å", "methods_and_checks": ["Each value is from one trajectory of a neutral atom into a slab at rest, by Born–Oppenheimer dynamics in VASP in the functional that is named. It hasn't been checked against measurements."], "members": [{"member": "5 eV", "r²SCAN": -1.09}, {"member": "25 eV", "r²SCAN": 0.63}]}, {"quantity": "the greatest kinetic energy of any of the slab's atoms, in eV", "methods_and_checks": ["Each value is from one trajectory of a neutral atom into a slab at rest, by Born–Oppenheimer dynamics in VASP in the functional that is named. It hasn't been checked against measurements."], "members": [{"member": "5 eV", "r²SCAN": 2.9}, {"member": "25 eV", "r²SCAN": 9.99}]}, {"quantity": "the potential energy at the step with the greatest force on the projectile, in eV", "methods_and_checks": ["Single points in VASP on structures from one r²SCAN trajectory for each member, counted from the slab at rest and the projectile far away. All the methods share those structures, and what an impact leaves is partly chance, so their agreement doesn't make a jump between members a trend. No such energy has been checked against a measurement."], "members": [{"member": "5 eV", "r²SCAN": 2.25, "r²SCAN+rVV10": 2.18, "PBEsol": 1.73, "RPBE": 2.69, "HSE06": 2.42}, {"member": "25 eV", "r²SCAN": 11.99, "r²SCAN+rVV10": 11.9, "PBEsol": 10.99, "RPBE": 12.36}], "agreement": {"margin": 0.2, "all methods": {"on_each_member's_sign": {"agree": 2, "disagree": 0}, "on_each_pair's_order": {"agree": 1, "disagree": 0}}, "r²SCAN+rVV10 against r²SCAN": {"on_each_member's_sign": {"agree": 2, "disagree": 0}, "on_each_pair's_order": {"agree": 1, "disagree": 0}, "mean_difference": -0.08, "mean_absolute_difference_as_percent_of_the_mean_size": 1.1, "mean_absolute_difference_in_changes_between_members_as_percent_of_their_mean_size": 0.2}, "PBEsol against r²SCAN": {"on_each_member's_sign": {"agree": 2, "disagree": 0}, "on_each_pair's_order": {"agree": 1, "disagree": 0}, "mean_difference": -0.76, "mean_absolute_difference_as_percent_of_the_mean_size": 10.7, "mean_absolute_difference_in_changes_between_members_as_percent_of_their_mean_size": 4.9}, "RPBE against r²SCAN": {"on_each_member's_sign": {"agree": 2, "disagree": 0}, "on_each_pair's_order": {"agree": 1, "disagree": 0}, "mean_difference": 0.405, "mean_absolute_difference_as_percent_of_the_mean_size": 5.7, "mean_absolute_difference_in_changes_between_members_as_percent_of_their_mean_size": 0.7}}}, {"quantity": "the lasting energy of the relaxed slab and of all that left it, in eV", "methods_and_checks": ["Single points in VASP on structures from one r²SCAN trajectory for each member, counted from the slab at rest and the projectile far away. All the methods share those structures, and what an impact leaves is partly chance, so their agreement doesn't make a jump between members a trend. No such energy has been checked against a measurement. The periodic cells are small, which can change what leaves and the damage. Such cells were tested against much larger ones with Ar, on a learned potential. Where either cell lost an atom off its top, both lost as many in about 70%. The counts of broken bonds differed by 28% of their mean. Bonds are judged by distance."], "members": [{"member": "5 eV", "note": "One k-point couples the damage to its periodic images, so each method's value includes +0.02 eV, by which a shifted 2×2 mesh changes r²SCAN's on the same structures.", "r²SCAN": -1.4, "r²SCAN+rVV10": -1.46, "PBEsol": -2.07, "RPBE": -1.55}, {"member": "25 eV", "note": "One k-point couples the damage to its periodic images, so each method's value includes +0.02 eV, by which a shifted 2×2 mesh changes r²SCAN's on the same structures.", "r²SCAN": -1.41, "r²SCAN+rVV10": -1.47, "PBEsol": -2.1, "RPBE": -1.64}], "agreement": {"margin": 0.3, "all methods": {"on_each_member's_sign": {"agree": 2, "disagree": 0}, "on_each_pair's_order": {"agree": 0, "disagree": 0, "too_close_to_tell": 1}}, "r²SCAN+rVV10 against r²SCAN": {"on_each_member's_sign": {"agree": 2, "disagree": 0}, "on_each_pair's_order": {"agree": 0, "disagree": 0, "too_close_to_tell": 1}, "mean_difference": -0.06, "mean_absolute_difference_as_percent_of_the_mean_size": 4.3, "mean_absolute_difference_in_changes_between_members_as_percent_of_their_mean_size": null}, "PBEsol against r²SCAN": {"on_each_member's_sign": {"agree": 2, "disagree": 0}, "on_each_pair's_order": {"agree": 0, "disagree": 0, "too_close_to_tell": 1}, "mean_difference": -0.68, "mean_absolute_difference_as_percent_of_the_mean_size": 48.4, "mean_absolute_difference_in_changes_between_members_as_percent_of_their_mean_size": null}, "RPBE against r²SCAN": {"on_each_member's_sign": {"agree": 2, "disagree": 0}, "on_each_pair's_order": {"agree": 0, "disagree": 0, "too_close_to_tell": 1}, "mean_difference": -0.19, "mean_absolute_difference_as_percent_of_the_mean_size": 13.5, "mean_absolute_difference_in_changes_between_members_as_percent_of_their_mean_size": null}}}]}